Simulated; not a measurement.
{"reaction": "CH3CH2OH + cyclo[OSiH2OSiH2OSiH2OSiH2] → CH3CH2OSiH2OSiH2OSiH2OSiH2OH", "site": "cyclo[OSiH2OSiH2OSiH2OSiH2] stands for a siloxane ring of four Si. The surface is silica.", "what": "Exchange, which opens the ring. It breaks H–O and Si–O, and makes H–O and Si–O.", "about": "In area-selective deposition, unwanted growth often starts at a few sites or flaws of the surface that should stay bare. This is one first reaction at such a site, of a precursor, a fragment of one, an inhibitor, a co-reactant or a by-product. The second reactant is a small molecule that stands for one site of a surface, and its other groups only cap the bonds that would go on into the solid. It's free in the gas, so it lacks the solid's stiffness, crowding and neighbouring sites, and a cap that bends round and binds can set a value or a trend. Each molecule is taken as a monomer, though some dimerise, as many of Al's do. The entropies and rates are those of two free molecules, so they don't give a chance of sticking to a surface. The reaction was listed by rule, so the same pair may react faster in another way, and its molecules may never have been made. A complex may be held by a cap, and needn't be the lowest. Formulas show which atoms were joined at the start, and no multiple bonds.", "method": {"program": "PySCF 2.15.1, in Gaussian basis sets with density fitting. Elements beyond Kr have scalar-relativistic core potentials, and lighter ones no relativity.", "search": "The learned potential OrbMol-v2 searched each molecule's shapes, conformers and spins. It sought the path from random guesses with the bonds half made, and by drawing the free molecules together, and followed each saddle down on both sides. Isomers of one complex are taken to interconvert freely.", "structures": "The lowest few forms of each molecule and the lowest path's saddles were relaxed in ωB97X-D3(BJ), in def2-TZVP with def2-SVP on C and H. So were that path's intermediates, and the reactants' complex and the deepest one where the potential binds them by over 34 kJ/mol, in one whole spin. That functional also gave the harmonic vibrations (by finite differences), the dipoles, the Mayer bond orders and the Hirshfeld charges, whose free atoms are spherical, spin-restricted Hartree–Fock ones.", "energies": "Single points on those structures in def2-TZVPD, with no counterpoise correction. ωB97M-V is the main method, and each molecule has the spin that is lowest in it. Open shells are unrestricted, and so is a singlet saddle, pair's complex or molecule with a partly filled d shell, where ωB97X-D3(BJ) finds that lower. Those states were tested for stability only in that functional, from which the others start. The d⁰ molecules of Cr, Ru and Os were tested too, unless a doubt says otherwise, but are taken as open shells only where all four functionals prefer that by 8 kJ/mol or more, since exact exchange favours it. Other singlet molecules are restricted and untested. r²SCAN has no exact exchange, and usually puts barriers too low. Spin–orbit coupling is left out, but for the levels of free O, OH and halogen atoms, which are from separate first-order PBE0 runs in our DFT code.", "thermal_terms": "Ideal gases at 1 bar, of rigid rotors with unscaled harmonic vibrations, each in one conformer. The entropy of modes under about 100 cm⁻¹ is damped by Grimme's formula. All the methods share these terms.", "rates": "Transition-state theory from the free reactants over each saddle, with Eckart's tunnelling. That is in series with their meeting, as hard spheres 5 Å across, and with the products' parting, by detailed balance with such a meeting (or for a single product, with its falling apart at kT/h). They're forward rates, in the limit of high pressure, with any complex in a steady state. An error of 10 kJ/mol changes one eightfold at 300 °C. The shared entropies' error can be tenfold too, and isn't in the spread."}, "known_errors": ["Against measurements on small molecules, ωB97M-V missed three of our five marks. Its reaction enthalpies are off by 7 kJ/mol on average (8%) in 27 cases with no transition metal, which passed, and by 20 (24%) in 14 with one, which missed. Its 16 rates of abstraction are off threefold on average, which passed. Its 12 other rates are off twentyfold, and their changes between like cases by 106%, which missed. The worst are its only two of transition metals: Ti(NMe2)4 with NH3 is ten million times too slow, for no known reason, and Fe(CO)4 with H2, which changes spin, 20,000 times too fast. Its 20 activation energies are off by 7 kJ/mol (42%), which missed. In that order CCSD(T), which lacks that Ti case, is off by 6%, 16%, elevenfold, eightfold and 21%. Four more cases have no calculated rate. Nearly all the rates are of silanes and germanes, and none is of Mo, W, Ru, Rh or Ir, nor of an exchange between centres, a silylation, an addition to an oxo or a transfer of O.", "In 47 random cases with a rate, most of them small, a separate search from other random starts gave one over ten times higher in 1 (2%), by 300,000 times, and over ten times lower in 2.", "DFT refines only the potential's lowest saddle for a stage, unless that fails. ", "No site's model was checked against a measurement on a surface. So a small difference between two sites may be chance."], "molecules": {"CH3CH2OH": {"spin": "singlet", "reacting_bonds": ["H–O 0.96 Å, order 0.98"], "dipole_D": 1.66, "symmetry_number": 1}, "cyclo[OSiH2OSiH2OSiH2OSiH2]": {"spin": "singlet", "reacting_bonds": ["Si–O 1.63 Å, order 1.12"], "charges_e": ["Si +0.50"], "dipole_D": 0.0, "symmetry_number": 4}, "CH3CH2OSiH2OSiH2OSiH2OSiH2OH": {"spin": "singlet", "reacting_bonds": ["H–O 0.97 Å, order 0.91", "Si–O 1.65 Å, order 1.08"], "charges_e": ["Si +0.48"], "dipole_D": 2.37, "symmetry_number": 1}}, "the_parted_bond_in_the_product": "H–O 1.93 Å, order 0.04", "reaction_enthalpy_at_298_K_kJ_mol": {"ωB97M-V": -18.9, "PW6B95-D3(BJ)": -19.0, "PBE0-D3(BJ)": -18.8, "r²SCAN-D4": -18.9, "range": "0.2 kJ/mol, 1% of their mean size", "signs": "agree"}, "of_which_zero_point_kJ_mol": 4.8, "reaction_entropy_at_298_K_J_mol_K": -154.9, "ωB97M-V_reaction_free_energy_at_1_bar_kJ_mol": {"100 °C": 39.7, "200 °C": 56.2, "300 °C": 72.7, "400 °C": 89.0}, "paths": [{"whole_spin": "singlet", "tries": 176, "path": "The lowest found. A lower one may exist.", "stages": [{"saddle_between": "the reactants' complex and the product, by descents on the potential, whose saddle is like this one", "imaginary_mode_cm-1": "786i", "enthalpy_over_the_free_reactants_at_298_K_kJ_mol": {"ωB97M-V": 85.8, "PW6B95-D3(BJ)": 88.4, "PBE0-D3(BJ)": 81.1, "r²SCAN-D4": 78.2, "range": "10.2 kJ/mol, 12% of their mean size", "signs": "agree"}, "of_which_zero_point_kJ_mol": -1.8, "entropy_at_298_K_J_mol_K": -181.2, "parting": ["H–O 1.11 Å, order 0.60", "Si–O 2.03 Å, order 0.53"], "forming": ["H–O 1.32 Å, order 0.32", "Si–O 1.80 Å, order 0.76"], "charge_on_the_first_reactants_atoms_e": 0.23, "structure_Å": "C 0.00 0.00 0.00; H 0.65 0.74 -0.49; H -0.88 -0.17 -0.64; H 0.55 -0.95 0.08; C -0.41 0.51 1.37; H 0.46 0.72 2.01; H -1.01 1.43 1.29; O -1.22 -0.44 2.08; H -1.04 -1.53 2.14; O -3.25 -4.79 2.56; Si -2.21 -3.70 3.19; H -2.83 -3.13 4.41; H -0.93 -4.38 3.54; O -1.89 -2.54 2.08; Si -2.92 -0.85 1.67; H -3.25 0.60 1.43; H -3.81 -1.21 2.80; O -3.24 -1.42 0.17; Si -3.06 -2.82 -0.66; H -1.63 -3.16 -0.79; H -3.67 -2.60 -1.99; O -3.86 -4.06 0.05; Si -3.58 -5.31 1.05; H -2.42 -6.08 0.53; H -4.80 -6.15 1.10"}], "lowest_complexes_found": [{"what": "the reactants' complex", "enthalpy_over_the_free_reactants_at_298_K_kJ_mol": {"ωB97M-V": -31.0, "PW6B95-D3(BJ)": -33.4, "PBE0-D3(BJ)": -25.7, "r²SCAN-D4": -29.7, "range": "7.7 kJ/mol, 26% of their mean size", "signs": "agree"}, "entropy_at_298_K_J_mol_K": -161.8, "parting": ["H–O 0.96 Å, order 0.96", "Si–O 1.63 Å, order 1.11"], "forming": ["H–O 2.66 Å, order 0.00", "Si–O 3.12 Å, order 0.03"], "charge_on_the_first_reactants_atoms_e": 0.14}]}], "rates": {"°C": [100, 200, 300, 400], "log10_rate_constant_cm3_per_molecule_and_s": {"ωB97M-V": [-27.7, -25.1, -23.3, -22.1], "PW6B95-D3(BJ)": [-28.1, -25.4, -23.6, -22.3], "PBE0-D3(BJ)": [-27.1, -24.6, -22.9, -21.7], "r²SCAN-D4": [-26.7, -24.3, -22.6, -21.5], "range": [1.4, 1.1, 1.0, 0.8]}, "ωB97M-V_log10_chance_per_collision": [-18.3, -15.7, -14.0, -12.8], "ωB97M-V_limited_at_300_°C_by": "a saddle", "ωB97M-V_tunnelling_factor_at_the_highest_saddle": [1.5, 1.3, 1.2, 1.1]}, "run_times": ["search over shapes, conformers and spins, with the learned potential OrbMol-v2, 2 runs (9 to 16 atoms): 20 to 26 s each on 4 vCPUs (Intel Xeon).", "ωB97X-D3(BJ) relaxations and vibrations, and single points in four functionals, in PySCF (9 atoms): 112 s on 4 vCPUs (Intel Xeon).", "ωB97X-D3(BJ) relaxations and vibrations, and single points in four functionals, in PySCF, 2 runs (16 to 25 atoms): 630 to 2,394 s each on 16 vCPUs (AMD EPYC, Intel Xeon).", "search over shapes, conformers and spins, with the learned potential OrbMol-v2 (25 atoms): 177 s on 16 vCPUs (AMD EPYC).", "search for a reaction's path, with the learned potential OrbMol-v2, 2 runs (25 atoms): 516 to 817 s each on 16 vCPUs (AMD EPYC, Intel Xeon).", "ωB97X-D3(BJ) saddle search and vibrations, and single points in four functionals, in PySCF (25 atoms): 2,779 s on 16 vCPUs (Intel Xeon).", "ωB97X-D3(BJ) relaxation of a complex, its vibrations, and single points in four functionals, in PySCF (25 atoms): 2,908 s on 16 vCPUs (AMD EPYC)."]}